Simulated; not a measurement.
{"material": "Pmc2₁ ScAlN₂(100) [wurtzite (11-20)] on F-43m CdTe(110)", "family": "junctions of semiconductors and insulators", "design": {"substrate": "CdTe", "film": "ScAlN2", "fit": 1}, "method": "One abrupt interface between two stoichiometric slabs in vacuum, at 0 K, with the film strained to the substrate. Indices are on the axes of each space group's standard setting. Each crystal was relaxed beforehand in r²SCAN+rVV10 in VASP. The learned potential PET-MAD ranked its faces and endings, and with D3 chose the arrangement, and but for magnetic metals and some other magnets set the film's thinning and inner displacements and each slab's far face, which DFT holds as they are. r²SCAN+rVV10 in our DFT code (PAW, 480 eV, dipole correction) relaxed up to 6 Å on each side of the interface, and the same atoms of each slab alone, for up to three pairs of endings. The values are those of the pair with the highest work of separation less the cost of its two cuts, which is the potential's less what the bare slabs gain in DFT. Band edges are those of the unstrained bulk crystals in HSE06, plus any spin–orbit shift from r²SCAN in VASP, lined up by the atoms' potentials in each slab's middle, and followed to the interface along any field there.", "check_against_measurements": {"summary": "The valence offsets were compared with published measurements on 103 pairs, whatever face was measured, and the conduction offsets on 40, many of them derived from measured gaps. They were 0.91 and 0.93 eV off (root mean square). Half of the valence offsets were within 0.38 eV, but 19 missed by over 1 eV, and the worst by 3.9 eV. Sorted afterwards, those with a face that is said to be made neutral by a partly filled plane, or with a warning of a field, did no better than predicting no change, and those with a gap of over 6 eV were about 1.2 eV off. The work and the dipole are unchecked. About a fifth of the library was added after this comparison: most of its magnets, ordered alloys and semimetals, every crystal of over 24 atoms, and those with Pr, Nd or a noble gas.", "properties": {"valence offset": {"bar": "missed, with a mean error in a change of 0.92 eV, against a bar of 0.35 and 1.76 for predicting no change", "least_change_taken_as_resolved": "0.95 eV"}, "conduction offset": {"bar": "missed, with a mean error in a change of 0.70 eV, against a bar of 0.35 and 1.42 for predicting no change", "least_change_taken_as_resolved": "0.95 eV"}}}, "known_limit": "Our DFT code often warns that a k-mesh, which is shifted off Γ, lacks the crystal's symmetry. For 107 bulk crystals with that warning, the HSE06 gaps were within 0.1 eV of VASP's. Its effect on the slabs is untested.", "warnings": ["Under this face, ScAlN₂'s ordered cell has planes with unlike shares of Sc and Al, where a random alloy's are alike. So its bare levels and the values belong to this ordering and ending, and needn't be the alloy's.", "ScAlN₂ is a small ordered cell, which stands for a crystal whose mixed atoms are usually disordered. Its gap and band edges may differ from a random one's by a few tenths of an eV.", "Nothing tests how far the two crystals would react in time, or whether this interface could be grown. Other faces, endings or oxygen contents can give very different values."], "caution": "Some of these results are doubtful; see the notes after them.", "substrate": {"formula": "CdTe", "space_group": "F-43m", "lattice_lengths_A": [6.527, 6.527, 6.527], "face": "(110)", "cells_in_the_ending": 1, "outer_planes_before_relaxing": "CdTe, CdTe at 2.3 Å", "on_the_relaxed_bare_face": "each element's outermost atom lies at a depth of 0.0 Å for Te and 0.8 Å for Cd", "hse06_gap_eV": 1.29, "r2scan_rvv10_gap_without_spin_orbit_coupling_eV": 1.17, "spin_orbit_coupling_included": true, "bare_ionisation_energy_eV": 5.45, "bare_electron_affinity_eV": 4.16}, "film": {"formula": "ScAlN2", "space_group": "Pmc2_1", "lattice_lengths_A": [3.322, 5.916, 4.934], "face": "(100)", "cells_in_the_ending": 1, "outer_planes_before_relaxing": "Sc₂N₂, Al₂N₂ at 1.7 Å", "on_the_relaxed_bare_face": "each element's outermost atom lies at a depth of 0.0 Å for Sc, 0.2 Å for N and 1.6 Å for Al", "note": "The lattice lengths are the unstrained crystal's, and the bare levels the strained film's.", "hse06_gap_eV": 4.21, "r2scan_rvv10_gap_without_spin_orbit_coupling_eV": 3.37, "spin_orbit_coupling_included": false, "bare_ionisation_energy_eV": 3.94, "bare_electron_affinity_eV": -0.27}, "fit": "4 cells of ScAlN₂(100) on 4 of CdTe(110), with [01-1] along [1-1-2], in 120.5 Å² and 272 atoms; the film is strained by +3.9% and −0.7% in the plane and −1.2% along its normal", "values": {"valence_offset_eV": -0.26, "conduction_offset_eV": 2.66, "work_of_separation_J_per_m2": 0.73, "shortest_distance_across_A": 2.18, "interface_dipole_eV": -1.76, "alignment": "straddling (type I), with the lower conduction edge in CdTe and the higher valence edge in CdTe"}, "standard_errors": {}, "definitions": {"valence_offset_eV": "The film's valence edge less the substrate's.", "conduction_offset_eV": "The film's conduction edge less the substrate's.", "work_of_separation_J_per_m2": "The energy to part the interface into two relaxed slabs, with the film still strained.", "shortest_distance_across_A": "The shortest distance between an atom of the substrate and one of the film.", "interface_dipole_eV": "How far joining raises the film's levels against the substrate's, from where a common vacuum level puts them."}, "search": ["the learned potential PET-MAD, with D3's dispersion, relaxed 32 placings of 2 pairs of endings, and has a work of separation of 0.78 J/m² for this one", "CdTe ends, before relaxing and in one cell of its face, in CdTe, CdTe at 2.3 Å", "ScAlN₂ ends, before relaxing and in one cell of its face, in Sc₂N₂, Al₂N₂ at 1.7 Å", "ScAlN₂'s indices are on its ordered cell's axes, and its (100) is the (11-20) face of its parent wurtzite"], "other_endings": ["in the same DFT with ScAlN₂ ending in Al₂N₂, Sc₂N₂ at 1.7 Å, which ranks 0.17 J/m² behind: valence offset −1.58 eV, conduction offset +1.34 eV, dipole −0.19 eV and work of separation 0.56 J/m², with a bare ionisation energy of 6.83 eV for ScAlN₂ and N–Cd nearest across (its joined cell's furthest atom, of Cd, moved 1.13 Å; less sure, for states deep in a bare slab's gap)"], "bonding": "shortest distance across 2.18 Å (N–Cd, the film's atom first); contacts within 1.17 times their covalent radii and 0.7 Å of both atoms' shortest: N–Cd 3.3 per nm² at 2.18–2.31 Å, Sc–Te 5.0 per nm² at 2.85–3.25 Å", "structure": {"cell_A": [[4.615, 6.527, 0.0], [-13.846, 6.527, 0.0], [0.0, 0.0, 56.0]], "symbols": "Cd Te Cd Te Cd Te Cd Te Cd Te Cd Te Cd Te Cd Te Cd Te Cd Te Cd Te Cd Te Cd Te Cd Te Cd Te Cd Te Cd Te Cd Te Cd Te Cd Te Cd Te Cd Te Cd Te Cd Te Cd Te Cd Te Cd Te Cd Te Cd Te Cd Te Cd Te Cd Te Cd Te Cd Te Cd Te Cd Te Cd Te Cd Te Cd Te Cd Te Al Al N N Sc Sc N N Al Al N N Sc Sc N N Al Al N N Sc Sc N N Al Al N N Sc Sc N N Al Al N N Sc Sc N N Al Al N N Sc Sc N N Al Al N N Sc Sc N N Al Al N N Sc Sc N N Al Al N N Sc Sc N N Al Al N N Sc Sc N N Al Al N N Sc Sc N N Al Al N N Sc Sc N N Al Al N N Sc Sc N N Al Al N N Sc Sc N N Al Al N N Sc Sc N N Al Al N N Sc Sc N N Al Al N N Sc Sc N N Al Al N N Sc Sc N N Al Al N N Sc Sc N N Al Al N N Sc Sc N N Al Al N N Sc Sc N N Al Al N N Sc Sc N N Al Al N N Sc Sc N N Al Al N N Sc Sc N N", "substrate_atoms": 80, "positions_from_the_learned_potential_A": [[-6.93, 10.26, 8.16], [-9.23, 11.57, 7.35], [-9.23, 6.46, 9.77], [-6.93, 8.11, 9.9], [-6.92, 9.79, 12.16], [-9.23, 11.42, 12.16], [-9.23, 13.05, 14.47], [-6.92, 8.16, 14.47], [-6.92, 9.79, 16.78], [-9.23, 11.42, 16.78], [-9.23, 6.53, 19.09], [-6.92, 8.16, 19.09], [-6.92, 9.79, 21.4], [-9.23, 11.42, 21.4], [-9.23, 6.53, 23.7], [-6.92, 8.16, 23.7], [-6.77, 9.99, 25.83], [-9.17, 11.46, 26.08], [-9.08, 7.02, 28.42], [-6.51, 8.02, 27.84], [-6.93, 3.73, 8.16], [-9.23, 5.04, 7.35], [-4.62, 6.46, 9.77], [-2.31, 8.11, 9.9], [-2.31, 9.79, 12.16], [-9.23, 4.9, 12.16], [-9.23, 6.53, 14.47], [-2.31, 8.16, 14.47], [-6.92, 3.26, 16.78], [-9.23, 4.9, 16.78], [-4.62, 6.53, 19.09], [-2.31, 8.16, 19.09], [-2.31, 9.79, 21.4], [-9.23, 4.9, 21.4], [-4.62, 6.53, 23.7], [-2.31, 8.16, 23.7], [-6.96, 3.31, 25.89], [-9.16, 5.11, 26.19], [-5.4, 5.56, 28.62], [-2.64, 8.27, 28.19], [2.3, 3.73, 8.16], [-0.0, 5.04, 7.35], [-9.23, 12.99, 9.77], [-11.54, 8.11, 9.9], [2.31, 3.26, 12.16], [-0.0, 4.9, 12.16], [0.0, 6.53, 14.47], [-11.54, 8.16, 14.47], [2.31, 3.26, 16.78], [0.0, 4.9, 16.78], [0.0, 0.0, 19.09], [-11.54, 8.16, 19.09], [-11.54, 9.79, 21.4], [-0.0, 4.9, 21.4], [0.0, 0.0, 23.7], [-11.54, 8.16, 23.7], [-11.48, 9.78, 25.95], [0.1, 5.03, 26.17], [3.51, 5.72, 28.51], [-11.39, 8.55, 28.47], [-2.31, 3.73, 8.16], [-4.62, 5.04, 7.35], [-0.0, 6.46, 9.77], [-2.31, 1.58, 9.9], [-2.31, 3.26, 12.16], [-4.62, 4.9, 12.16], [-4.62, 6.53, 14.47], [-2.31, 1.63, 14.47], [-2.31, 3.26, 16.78], [-4.62, 4.9, 16.78], [0.0, 6.53, 19.09], [-2.31, 1.63, 19.09], [-2.31, 3.26, 21.4], [-4.62, 4.9, 21.4], [0.0, 6.53, 23.7], [-2.31, 1.63, 23.7], [-2.14, 3.44, 25.8], [-4.57, 4.82, 26.05], [-0.16, 6.95, 28.35], [-2.33, 1.64, 27.97], [-3.13, 3.89, 48.32], [0.66, 7.59, 48.33], [-3.38, 5.63, 48.65], [-4.48, 2.75, 48.62], [-2.46, 6.52, 47.07], [-5.71, 2.99, 47.06], [-1.88, 3.68, 46.97], [-6.1, 5.13, 46.98], [-2.91, 3.88, 45.34], [0.47, 7.44, 45.34], [-3.42, 5.69, 45.39], [-4.47, 2.79, 45.39], [-2.5, 6.52, 43.73], [-5.68, 3.0, 43.74], [-1.88, 3.71, 43.73], [-6.13, 5.15, 43.74], [-2.9, 3.88, 42.09], [0.46, 7.44, 42.09], [-3.43, 5.68, 42.09], [-4.46, 2.8, 42.09], [-2.5, 6.52, 40.45], [-5.68, 3.0, 40.45], [-1.88, 3.71, 40.45], [-6.13, 5.15, 40.45], [-2.9, 3.88, 38.81], [0.46, 7.44, 38.81], [-3.43, 5.68, 38.81], [-4.46, 2.8, 38.81], [-2.5, 6.52, 37.17], [-5.68, 3.0, 37.17], [-1.88, 3.71, 37.17], [-6.13, 5.15, 37.17], [-2.9, 3.88, 35.53], [0.46, 7.44, 35.53], [-3.43, 5.68, 35.53], [-4.46, 2.8, 35.53], [-2.5, 6.56, 33.91], [-5.65, 2.93, 33.8], [-1.83, 3.7, 33.97], [-6.12, 5.09, 33.87], [-2.84, 3.93, 32.36], [0.54, 7.38, 32.24], [-3.42, 5.69, 32.29], [-4.31, 2.74, 32.19], [-2.28, 6.41, 30.71], [-5.55, 2.77, 30.56], [-1.67, 3.96, 30.88], [-6.02, 4.91, 30.61], [-10.05, 7.16, 48.32], [-6.26, 10.85, 48.33], [-10.3, 8.89, 48.65], [-11.4, 6.01, 48.62], [-9.38, 9.78, 47.07], [-12.63, 6.26, 47.06], [-8.8, 6.94, 46.97], [0.82, 1.87, 46.98], [-9.83, 7.14, 45.34], [-6.45, 10.71, 45.34], [-10.35, 8.96, 45.39], [-11.4, 6.06, 45.39], [-9.43, 9.79, 43.73], [-12.6, 6.27, 43.74], [-8.8, 6.97, 43.73], [0.8, 1.89, 43.74], [-9.82, 7.14, 42.09], [-6.46, 10.71, 42.09], [-10.36, 8.95, 42.09], [-11.38, 6.06, 42.09], [-9.43, 9.79, 40.45], [-12.6, 6.27, 40.45], [-8.8, 6.97, 40.45], [0.8, 1.89, 40.45], [-9.82, 7.14, 38.81], [-6.46, 10.71, 38.81], [-10.36, 8.95, 38.81], [-11.38, 6.06, 38.81], [-9.43, 9.79, 37.17], [-12.6, 6.27, 37.17], [-8.8, 6.97, 37.17], [0.8, 1.89, 37.17], [-9.82, 7.14, 35.53], [-6.46, 10.71, 35.53], [-10.36, 8.95, 35.53], [-11.38, 6.06, 35.53], [-9.4, 9.75, 33.85], [-12.58, 6.24, 33.87], [-8.8, 6.95, 33.88], [0.83, 1.85, 33.96], [-9.79, 7.07, 32.21], [-6.5, 10.65, 32.26], [-10.36, 8.88, 32.17], [-11.4, 6.03, 32.14], [-9.45, 9.81, 30.56], [-12.63, 6.55, 30.57], [-8.66, 6.69, 30.68], [0.54, 1.91, 30.96], [-4.28, 8.79, 48.32], [-5.11, 5.96, 48.33], [-4.54, 10.53, 48.65], [-5.63, 7.65, 48.62], [-8.23, 4.89, 47.07], [-6.87, 7.89, 47.06], [-3.03, 8.57, 46.97], [-7.25, 10.02, 46.98], [-4.07, 8.77, 45.34], [-5.3, 5.81, 45.34], [-4.58, 10.59, 45.39], [-5.63, 7.69, 45.39], [-8.27, 4.89, 43.73], [-6.83, 7.9, 43.74], [-3.03, 8.6, 43.73], [-7.28, 10.04, 43.74], [-4.05, 8.78, 42.09], [-5.3, 5.81, 42.09], [-4.59, 10.58, 42.09], [-5.62, 7.7, 42.09], [-8.27, 4.89, 40.45], [-6.83, 7.9, 40.45], [-3.03, 8.6, 40.45], [-7.28, 10.04, 40.45], [-4.05, 8.78, 38.81], [-5.3, 5.81, 38.81], [-4.59, 10.58, 38.81], [-5.62, 7.7, 38.81], [-8.27, 4.89, 37.17], [-6.83, 7.9, 37.17], [-3.03, 8.6, 37.17], [-7.28, 10.04, 37.17], [-4.05, 8.78, 35.53], [-5.3, 5.81, 35.53], [-4.59, 10.58, 35.53], [-5.62, 7.7, 35.53], [-8.26, 4.86, 33.88], [-6.82, 7.89, 33.87], [-3.02, 8.61, 34.02], [-7.25, 10.03, 33.95], [-4.0, 8.7, 32.37], [-5.27, 5.75, 32.24], [-4.58, 10.51, 32.18], [-5.57, 7.62, 32.2], [-8.13, 4.71, 30.6], [-6.9, 7.91, 30.64], [-2.54, 8.43, 31.27], [-7.52, 9.77, 30.99], [2.64, 5.53, 48.32], [1.81, 2.7, 48.33], [2.39, 7.26, 48.65], [1.29, 4.38, 48.62], [-1.31, 1.62, 47.07], [0.06, 4.62, 47.06], [-9.96, 11.83, 46.97], [-0.33, 6.76, 46.98], [2.86, 5.51, 45.34], [1.63, 2.55, 45.34], [2.34, 7.32, 45.39], [1.29, 4.43, 45.39], [-1.35, 1.63, 43.73], [0.09, 4.63, 43.74], [-9.95, 11.87, 43.73], [-0.36, 6.78, 43.74], [2.87, 5.51, 42.09], [1.62, 2.55, 42.09], [2.34, 7.31, 42.09], [1.31, 4.43, 42.09], [-1.35, 1.63, 40.45], [0.09, 4.63, 40.45], [-9.95, 11.87, 40.45], [-0.36, 6.78, 40.45], [2.87, 5.51, 38.81], [1.62, 2.55, 38.81], [2.34, 7.31, 38.81], [1.31, 4.43, 38.81], [-1.35, 1.63, 37.17], [0.09, 4.63, 37.17], [-9.95, 11.87, 37.17], [-0.36, 6.78, 37.17], [2.87, 5.51, 35.53], [1.62, 2.55, 35.53], [2.34, 7.31, 35.53], [1.31, 4.43, 35.53], [-1.31, 1.63, 33.9], [0.1, 4.66, 33.87], [-9.92, 11.85, 33.88], [-0.34, 6.78, 33.87], [2.94, 5.55, 32.24], [1.63, 2.53, 32.36], [2.39, 7.32, 32.23], [1.4, 4.43, 32.25], [-1.44, 1.92, 30.67], [0.23, 4.46, 30.58], [-9.81, 11.9, 30.6], [-0.21, 6.59, 30.62]], "relaxed_positions_A": [[-6.93, 10.26, 8.16], [-9.23, 11.57, 7.35], [-9.23, 6.46, 9.77], [-6.93, 8.11, 9.9], [-6.92, 9.79, 12.16], [-9.23, 11.42, 12.16], [-9.23, 13.05, 14.47], [-6.92, 8.16, 14.47], [-6.92, 9.79, 16.78], [-9.23, 11.42, 16.78], [-9.23, 6.53, 19.09], [-6.92, 8.16, 19.09], [-6.92, 9.79, 21.4], [-9.23, 11.42, 21.4], [-9.23, 6.53, 23.7], [-6.92, 8.16, 23.7], [-6.75, 9.98, 25.85], [-9.13, 11.47, 26.07], [-9.07, 7.08, 28.44], [-6.47, 8.0, 27.82], [-6.93, 3.73, 8.16], [-9.23, 5.04, 7.35], [-4.62, 6.46, 9.77], [-2.31, 8.11, 9.9], [-2.31, 9.79, 12.16], [-9.23, 4.9, 12.16], [-9.23, 6.53, 14.47], [-2.31, 8.16, 14.47], [-6.92, 3.26, 16.78], [-9.23, 4.9, 16.78], [-4.62, 6.53, 19.09], [-2.31, 8.16, 19.09], [-2.31, 9.79, 21.4], [-9.23, 4.9, 21.4], [-4.62, 6.53, 23.7], [-2.31, 8.16, 23.7], [-6.91, 3.36, 25.87], [-9.15, 5.13, 26.19], [-5.41, 5.52, 28.66], [-2.6, 8.29, 28.11], [2.3, 3.73, 8.16], [-0.0, 5.04, 7.35], [-9.23, 12.99, 9.77], [-11.54, 8.11, 9.9], [2.31, 3.26, 12.16], [0.0, 4.9, 12.16], [0.0, 6.53, 14.47], [-11.54, 8.16, 14.47], [2.31, 3.26, 16.78], [0.0, 4.9, 16.78], [0.0, 0.0, 19.09], [-11.54, 8.16, 19.09], [-11.54, 9.79, 21.4], [0.0, 4.9, 21.4], [0.0, 0.0, 23.7], [-11.54, 8.16, 23.7], [-11.45, 9.83, 25.92], [0.1, 5.04, 26.17], [3.48, 5.62, 28.55], [-11.38, 8.62, 28.44], [-2.31, 3.73, 8.16], [-4.62, 5.04, 7.35], [-0.0, 6.46, 9.77], [-2.31, 1.58, 9.9], [-2.31, 3.26, 12.16], [-4.62, 4.9, 12.16], [-4.62, 6.53, 14.47], [-2.31, 1.63, 14.47], [-2.31, 3.26, 16.78], [-4.62, 4.9, 16.78], [0.0, 6.53, 19.09], [-2.31, 1.63, 19.09], [-2.31, 3.26, 21.4], [-4.62, 4.9, 21.4], [0.0, 6.53, 23.7], [-2.31, 1.63, 23.7], [-2.12, 3.43, 25.82], [-4.52, 4.85, 26.06], [-0.13, 7.0, 28.39], [-2.25, 1.58, 27.94], [-3.14, 3.9, 48.33], [0.65, 7.59, 48.34], [-3.39, 5.63, 48.65], [-4.48, 2.75, 48.62], [-2.47, 6.52, 47.08], [-5.72, 2.99, 47.06], [-1.89, 3.68, 46.97], [-6.11, 5.13, 46.99], [-2.92, 3.88, 45.34], [0.46, 7.44, 45.34], [-3.43, 5.69, 45.4], [-4.48, 2.79, 45.39], [-2.51, 6.53, 43.74], [-5.69, 3.0, 43.74], [-1.89, 3.71, 43.74], [-6.13, 5.15, 43.74], [-2.91, 3.88, 42.1], [0.46, 7.44, 42.1], [-3.44, 5.68, 42.1], [-4.47, 2.8, 42.1], [-2.51, 6.53, 40.46], [-5.69, 3.0, 40.46], [-1.89, 3.71, 40.46], [-6.13, 5.15, 40.46], [-2.91, 3.88, 38.82], [0.46, 7.44, 38.82], [-3.44, 5.68, 38.82], [-4.47, 2.8, 38.82], [-2.51, 6.53, 37.17], [-5.69, 3.0, 37.18], [-1.89, 3.71, 37.17], [-6.13, 5.15, 37.18], [-2.91, 3.88, 35.53], [0.46, 7.44, 35.53], [-3.44, 5.68, 35.53], [-4.47, 2.8, 35.53], [-2.5, 6.55, 33.91], [-5.66, 2.93, 33.82], [-1.84, 3.69, 33.97], [-6.13, 5.09, 33.88], [-2.85, 3.92, 32.36], [0.53, 7.39, 32.25], [-3.44, 5.68, 32.29], [-4.33, 2.75, 32.19], [-2.31, 6.43, 30.72], [-5.58, 2.78, 30.57], [-1.66, 3.94, 30.9], [-6.07, 4.91, 30.65], [-10.06, 7.16, 48.33], [-6.27, 10.86, 48.34], [-10.31, 8.89, 48.65], [-11.41, 6.01, 48.62], [-9.39, 9.78, 47.08], [-12.64, 6.26, 47.06], [-8.81, 6.94, 46.97], [0.82, 1.87, 46.99], [-9.84, 7.14, 45.34], [-6.46, 10.71, 45.34], [-10.36, 8.96, 45.4], [-11.41, 6.06, 45.39], [-9.43, 9.79, 43.74], [-12.61, 6.27, 43.74], [-8.81, 6.97, 43.74], [0.79, 1.89, 43.74], [-9.83, 7.14, 42.1], [-6.47, 10.71, 42.1], [-10.36, 8.95, 42.1], [-11.39, 6.06, 42.1], [-9.43, 9.79, 40.46], [-12.61, 6.27, 40.46], [-8.81, 6.97, 40.46], [0.79, 1.89, 40.46], [-9.83, 7.14, 38.82], [-6.47, 10.71, 38.82], [-10.36, 8.95, 38.82], [-11.39, 6.06, 38.82], [-9.43, 9.79, 37.17], [-12.61, 6.27, 37.18], [-8.81, 6.97, 37.17], [0.79, 1.89, 37.18], [-9.83, 7.14, 35.53], [-6.47, 10.71, 35.53], [-10.36, 8.95, 35.53], [-11.39, 6.06, 35.53], [-9.4, 9.74, 33.85], [-12.58, 6.25, 33.88], [-8.8, 6.95, 33.88], [0.83, 1.84, 33.97], [-9.81, 7.08, 32.22], [-6.51, 10.65, 32.27], [-10.37, 8.89, 32.17], [-11.4, 6.03, 32.15], [-9.45, 9.8, 30.57], [-12.63, 6.53, 30.59], [-8.68, 6.7, 30.69], [0.54, 1.85, 30.99], [-4.29, 8.79, 48.33], [-5.12, 5.96, 48.34], [-4.54, 10.53, 48.65], [-5.64, 7.65, 48.62], [-8.24, 4.89, 47.08], [-6.87, 7.89, 47.06], [-3.04, 8.57, 46.97], [-7.26, 10.03, 46.99], [-4.07, 8.77, 45.34], [-5.3, 5.81, 45.34], [-4.59, 10.59, 45.4], [-5.64, 7.69, 45.39], [-8.28, 4.89, 43.74], [-6.84, 7.9, 43.74], [-3.04, 8.6, 43.74], [-7.29, 10.05, 43.74], [-4.06, 8.78, 42.1], [-5.31, 5.81, 42.1], [-4.6, 10.58, 42.1], [-5.62, 7.7, 42.1], [-8.28, 4.89, 40.46], [-6.84, 7.9, 40.46], [-3.04, 8.6, 40.46], [-7.29, 10.05, 40.46], [-4.06, 8.78, 38.82], [-5.31, 5.81, 38.82], [-4.6, 10.58, 38.82], [-5.62, 7.7, 38.82], [-8.28, 4.89, 37.17], [-6.84, 7.9, 37.18], [-3.04, 8.6, 37.17], [-7.29, 10.05, 37.18], [-4.06, 8.78, 35.53], [-5.31, 5.81, 35.53], [-4.6, 10.58, 35.53], [-5.62, 7.7, 35.53], [-8.27, 4.85, 33.88], [-6.82, 7.88, 33.87], [-3.03, 8.6, 34.02], [-7.26, 10.02, 33.95], [-4.01, 8.7, 32.38], [-5.29, 5.75, 32.26], [-4.59, 10.51, 32.18], [-5.58, 7.63, 32.21], [-8.18, 4.71, 30.58], [-6.9, 7.9, 30.64], [-2.57, 8.43, 31.25], [-7.51, 9.76, 30.98], [2.63, 5.53, 48.33], [1.81, 2.7, 48.34], [2.38, 7.26, 48.65], [1.28, 4.38, 48.62], [-1.32, 1.62, 47.08], [0.05, 4.63, 47.06], [-9.96, 11.84, 46.97], [-0.34, 6.76, 46.99], [2.85, 5.51, 45.34], [1.62, 2.55, 45.34], [2.34, 7.32, 45.4], [1.29, 4.43, 45.39], [-1.36, 1.63, 43.74], [0.08, 4.64, 43.74], [-9.96, 11.87, 43.74], [-0.36, 6.78, 43.74], [2.86, 5.51, 42.1], [1.61, 2.55, 42.1], [2.33, 7.31, 42.1], [1.3, 4.43, 42.1], [-1.36, 1.63, 40.46], [0.08, 4.64, 40.46], [-9.96, 11.87, 40.46], [-0.36, 6.78, 40.46], [2.86, 5.51, 38.82], [1.61, 2.55, 38.82], [2.33, 7.31, 38.82], [1.3, 4.43, 38.82], [-1.36, 1.63, 37.17], [0.08, 4.64, 37.18], [-9.96, 11.87, 37.17], [-0.36, 6.78, 37.18], [2.86, 5.51, 35.53], [1.61, 2.55, 35.53], [2.33, 7.31, 35.53], [1.3, 4.43, 35.53], [-1.31, 1.62, 33.9], [0.1, 4.65, 33.87], [-9.92, 11.84, 33.89], [-0.35, 6.77, 33.88], [2.92, 5.55, 32.25], [1.61, 2.53, 32.36], [2.38, 7.32, 32.24], [1.39, 4.42, 32.25], [-1.44, 1.89, 30.69], [0.23, 4.49, 30.58], [-9.81, 11.88, 30.64], [-0.23, 6.6, 30.64]], "largest_force_eV_per_A": 0.03}, "notes_on_the_results": {"warnings": ["Alone, the slab of ScAlN₂ has states deep in its gap, as a face that isn't fully reconstructed does. Its bare levels, the dipole and the work may therefore be far from a real surface's, and so may the line-up where the crystals hardly bond.", "The joined cell has rearranged, moving an atom of Cd in CdTe by 1.5 Å, and another search could end elsewhere."]}, "run_times": ["structure search with the learned potential PET-MAD and D3 (272 atoms): 695 s on 16 vCPUs (AMD EPYC).", "r²SCAN+rVV10 potentials and edges of a bulk crystal in our DFT code, 2 runs (2 to 8 atoms): 4 s each on 16 vCPUs (AMD EPYC).", "HSE06 band edges of a bulk crystal in our DFT code, 2 runs (2 to 8 atoms): 5 to 9 s each on 16 vCPUs (AMD EPYC).", "r²SCAN+rVV10 relaxation of a slab in our DFT code, 5 runs (80 to 272 atoms): 137 to 1,792 s each on 16 vCPUs (AMD EPYC, Intel Xeon).", "r²SCAN+rVV10 single point of a slab in our DFT code, 2 runs (272 atoms): 606 to 931 s each on 60 vCPUs (Intel Xeon).", "r²SCAN+rVV10 single point of a slab in our DFT code, 3 runs (80 to 192 atoms): 106 to 142 s each on 16 vCPUs (AMD EPYC, Intel Xeon)."]}